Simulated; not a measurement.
{"formula": "Ta5AlGe2", "space_group": "I4/mcm", "property": "Bader charges", "method": {"name": "r²SCAN, with Bader's analysis of the density", "program": "our DFT code", "known_error": "In our tests on over 100 crystals, our DFT code's and VASP's mean charges of an element differed by 0.01 e in the median, and by about 0.3 e at most, in perchlorates, where our DFT code's match a calculation with all the electrons."}, "notes": ["Sites are numbered by element in the order of the structure's list, and are given only where an element's atoms differ by 0.05 e or more.", "A Bader charge is not an oxidation state: in a salt it's usually smaller, and in an alloy it also counts how the atoms share the space.", "Our own script averages the atoms' charges, and gives any maximum of the density on a bond between two like atoms of a non-metal or metalloid to those atoms.", "Electrons between the atoms, as in an electride, count as an atom's unless the density has a maximum there.", "The values leave out spin–orbit coupling."], "values": {"mean_charges_e": {"Ta": 0.5, "Al": -0.04, "Ge": -1.22}, "charges_of_unlike_sites_e": {"Ta1": 0.59, "Ta2": 0.47}, "mean_basin_volumes_Å3": {"Ta": 17.1, "Al": 13.7, "Ge": 17.1}}, "structure": {"cell": {"a": 6.665, "c": 12.024}, "sites": [["Ta", "4c", 0, 0, 0], ["Ta", "16l", 0.1626, 0.6626, 0.1526], ["Al", "4a", 0, 0, 0.25], ["Ge", "8h", 0.3653, 0.8653, 0]], "relaxed_in": "r²SCAN", "starting_structure": "a guess, made by putting other elements into another crystal's structure, and relaxing or resizing it with learned potentials"}, "ground_state": {"method": "r²SCAN", "program": "our DFT code", "energy_above_hull_meV_per_atom": 0, "magnetic_order": "none"}, "notes_on_the_results": {"notes": ["The remaining notes are on the crystal's structure and ground state.", "Spin–orbit coupling takes the ground state's density of states at the Fermi level from 0.18 to 0.11 per eV per atom."]}, "run_times": {"this_property": ["Our DFT code, r²SCAN single point with Bader charges (16 atoms, 392 k-points): 72 s on 4 vCPUs (AMD EPYC)."]}}